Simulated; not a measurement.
{"material": "P-43m Cu₃TaSe₄(100) on I-42d SiO₂(001)", "family": "junctions of semiconductors and insulators", "design": {"substrate": "SiO2 I-42d", "film": "Cu3TaSe4", "fit": 1}, "method": "One abrupt interface between two stoichiometric slabs in vacuum, at 0 K, with the film strained to the substrate. Indices are on the axes of each space group's standard setting. Each crystal was relaxed beforehand in r²SCAN+rVV10 in VASP. The learned potential PET-MAD ranked its faces and endings, and with D3 chose the arrangement, and but for magnetic metals and some other magnets set the film's thinning and inner displacements and each slab's far face, which DFT holds as they are. r²SCAN+rVV10 in our DFT code (PAW, 480 eV, dipole correction) relaxed up to 6 Å on each side of the interface, and the same atoms of each slab alone, for up to three pairs of endings. The values are those of the pair with the highest work of separation less the cost of its two cuts, which is the potential's less what the bare slabs gain in DFT. That pair's bare film is then compared, by its shape, with a table, made once beforehand, of the substrates that this library's calculations relaxed for the same cut of its face. Here the most like of them lies clearly above the lowest in a cell that tiles this one, of those with no more paired anions. So the film is also started from that lowest slab, strained to fit, and relaxed and run in the same way as the search's. It ends 0.11 J/m² lower, so the work of separation, the film's bare levels and the dipole are that film's. The field that carries the film's band edges to the interface in the joined cell is still fitted with the search's own film. Band edges are those of the unstrained bulk crystals in HSE06, plus any spin–orbit shift, lined up by the atoms' potentials in each slab's middle, and followed to the interface along any field there. The spin–orbit shifts of Cu₃TaSe₄ are from r²SCAN in VASP.", "check_against_measurements": {"summary": "The valence offsets were compared with published measurements on 103 pairs, whatever face was measured, and the conduction offsets on 40, many of them derived from measured gaps. They were 0.91 and 0.93 eV off (root mean square). Half of the valence offsets were within 0.38 eV, but 19 missed by over 1 eV, and the worst by 3.9 eV. Sorted afterwards, those with a face that is said to be made neutral by a partly filled plane, or with a warning of a field, did no better than predicting no change, and those with a gap of over 6 eV were about 1.2 eV off. The work and the dipole are unchecked. About a fifth of the library was added after this comparison: most of its magnets, ordered alloys and semimetals, every crystal of over 24 atoms, and those with Pr, Nd or a noble gas.", "properties": {"valence offset": {"bar": "missed, with a mean error in a change of 0.92 eV, against a bar of 0.35 and 1.76 for predicting no change", "least_change_taken_as_resolved": "0.95 eV"}, "conduction offset": {"bar": "missed, with a mean error in a change of 0.70 eV, against a bar of 0.35 and 1.42 for predicting no change", "least_change_taken_as_resolved": "0.95 eV"}}}, "known_limit": "Our DFT code often warns that a k-mesh, which is shifted off Γ, lacks the crystal's symmetry. For 107 bulk crystals with that warning, the HSE06 gaps were within 0.1 eV of VASP's. Its effect on the slabs is untested.", "warnings": ["Nothing tests how far the two crystals would react in time, or whether this interface could be grown. Other faces, endings or oxygen contents can give very different values."], "caution": "Some of these results are doubtful; see the notes after them.", "substrate": {"formula": "SiO2", "space_group": "I-42d", "lattice_lengths_A": [4.886, 4.886, 7.298], "face": "(001)", "cells_in_the_ending": 1, "outer_planes_before_relaxing": "O, Si at 0.9 Å, O₂ at 1.8 Å, Si at 2.7 Å (the cut goes through a plane of O₂, and leaves it partly filled, with O)", "on_the_relaxed_bare_face": "each element's outermost atom lies at a depth of 0.0 Å for O and 1.1 Å for Si", "hse06_gap_eV": 7.83, "r2scan_rvv10_gap_without_spin_orbit_coupling_eV": 6.53, "spin_orbit_coupling_included": false, "bare_ionisation_energy_eV": null, "bare_electron_affinity_eV": null}, "film": {"formula": "Cu3TaSe4", "space_group": "P-43m", "lattice_lengths_A": [5.619, 5.619, 5.619], "face": "(100)", "cells_in_the_ending": 2, "outer_planes_before_relaxing": "Cu, Se₄ at 1.4 Å, Cu₄Ta₂ at 2.8 Å", "on_the_relaxed_bare_face": "each element's outermost atom lies at a depth of 0.0 Å for Se, 1.4 Å for Cu and 1.5 Å for Ta", "note": "The lattice lengths are the unstrained crystal's, and the bare levels the strained film's.", "hse06_gap_eV": 2.39, "r2scan_rvv10_gap_without_spin_orbit_coupling_eV": 1.74, "spin_orbit_coupling_included": true, "bare_ionisation_energy_eV": 6.25, "bare_electron_affinity_eV": 3.85}, "fit": "4 cells of Cu₃TaSe₄(100) on 5 of SiO₂(001), with [001] along [120], in 119.3 Å² and 278 atoms; the film is strained by −2.8% and −2.8% in the plane and +1.7% along its normal", "values": {"valence_offset_eV": 3.53, "conduction_offset_eV": -1.9, "work_of_separation_J_per_m2": null, "shortest_distance_across_A": 1.8, "interface_dipole_eV": null, "alignment": "straddling (type I), with the lower conduction edge in Cu₃TaSe₄ and the higher valence edge in Cu₃TaSe₄"}, "standard_errors": {}, "definitions": {"valence_offset_eV": "The film's valence edge less the substrate's.", "conduction_offset_eV": "The film's conduction edge less the substrate's.", "work_of_separation_J_per_m2": "The energy to part the interface into two relaxed slabs, with the film still strained.", "shortest_distance_across_A": "The shortest distance between an atom of the substrate and one of the film.", "interface_dipole_eV": "How far joining raises the film's levels against the substrate's, from where a common vacuum level puts them."}, "search": ["SiO₂ ends, before relaxing and in one cell of its face, in O, Si at 0.9 Å, O₂ at 1.8 Å, Si at 2.7 Å (the cut goes through a plane of O₂, and leaves it partly filled, with O)", "Cu₃TaSe₄(100) is made neutral by a partly filled outer plane, and ends, before relaxing and in 2 cells of its face, in Cu, Se₄ at 1.4 Å, Cu₄Ta₂ at 2.8 Å"], "other_endings": [], "bonding": "shortest distance across 1.80 Å (Cu–O, the film's atom first); contacts within 1.17 times their covalent radii and 0.7 Å of both atoms' shortest: Cu–O 2.5 per nm² at 1.80–1.99 Å, Se–Si 2.5 per nm² at 2.37–2.46 Å, Ta–O 0.8 per nm² at 2.64 Å", "structure": {"cell_A": [[4.886, 9.771, 0.0], [-9.771, 4.886, 0.0], [0.0, 0.0, 53.76]], "symbols": "O Si O O Si O O Si O O Si O O Si O O Si O O Si O O Si O O Si O O Si O O Si O O Si O O Si O O Si O O Si O O Si O O Si O O Si O O Si O O Si O O Si O O Si O O Si O O Si O O Si O O Si O O Si O O Si O O Si O O Si O O Si O O Si O O Si O O Si O O Si O O Si O O Si O O Si O O Si O O Si O O Si O O Si O O Si O O Si O O Si O O Si O O Si O O Si O O Si O O Si O Cu Se Se Se Se Cu Cu Ta Cu Cu Ta Se Se Se Se Cu Cu Se Se Se Se Cu Cu Ta Cu Cu Ta Se Se Se Se Cu Cu Se Se Se Se Cu Cu Ta Cu Cu Ta Se Se Se Se Cu Cu Se Se Se Se Cu Cu Ta Cu Cu Ta Se Se Se Se Cu Cu Se Se Se Se Cu Cu Ta Cu Cu Ta Se Se Se Se Cu Cu Se Se Se Se Cu Cu Ta Cu Cu Ta Se Se Se Se Cu Cu Se Se Se Se Cu Cu Ta Cu Cu Ta Se Se Se Se Cu Cu Se Se Se Se Cu Cu Ta Cu Cu Ta Se Se Se Se Cu", "substrate_atoms": 150, "positions_from_the_learned_potential_A": [[-2.71, 8.05, 6.76], [-2.2, 9.16, 7.65], [-0.68, 9.41, 8.07], [-3.1, 5.3, 8.51], [-4.55, 5.08, 9.19], [-0.26, 6.45, 9.8], [-4.33, 8.88, 10.36], [-4.83, 7.49, 11.0], [-3.69, 6.84, 11.93], [-1.26, 7.82, 11.86], [-2.44, 7.33, 12.83], [-2.97, 8.55, 13.74], [-1.92, 6.11, 13.74], [-2.44, 9.77, 14.66], [-1.22, 9.24, 15.57], [-3.66, 5.41, 15.57], [-4.89, 4.89, 16.48], [-0.53, 6.11, 17.39], [-4.36, 8.55, 17.39], [-4.89, 7.33, 18.3], [-3.64, 6.93, 19.25], [-1.15, 7.8, 19.31], [-2.38, 7.27, 20.2], [-2.62, 8.41, 21.32], [-2.03, 5.94, 21.03], [-2.32, 9.92, 21.78], [-1.36, 9.96, 23.12], [-3.97, 5.08, 22.72], [-4.93, 4.09, 23.57], [-4.03, 9.67, 24.49], [-2.71, 12.93, 6.76], [-7.09, 4.27, 7.65], [-5.57, 4.53, 8.07], [-3.1, 10.19, 8.51], [-4.55, 9.97, 9.19], [-0.26, 11.33, 9.8], [-4.33, 13.77, 10.36], [-4.83, 12.38, 11.0], [-3.69, 11.72, 11.93], [-1.26, 12.7, 11.86], [-2.44, 12.21, 12.83], [-2.97, 13.44, 13.74], [-1.92, 10.99, 13.74], [-7.33, 4.89, 14.66], [-6.11, 4.36, 15.57], [-3.66, 10.3, 15.57], [-4.89, 9.77, 16.48], [-0.53, 10.99, 17.39], [-4.36, 13.44, 17.39], [-4.89, 12.21, 18.3], [-3.66, 11.79, 19.27], [-6.12, 3.1, 19.12], [-2.34, 12.2, 20.09], [-2.62, 13.24, 21.3], [-1.63, 10.84, 20.65], [-7.5, 4.78, 22.25], [-6.41, 4.74, 23.46], [-3.76, 10.6, 22.02], [-4.72, 10.45, 23.32], [-4.97, 12.03, 23.74], [-7.59, 8.05, 6.76], [-7.09, 9.16, 7.65], [-5.57, 9.41, 8.07], [-7.98, 5.3, 8.51], [-9.44, 5.08, 9.19], [-5.14, 6.45, 9.8], [0.55, 4.0, 10.36], [0.06, 2.61, 11.0], [-8.57, 6.84, 11.93], [-6.14, 7.82, 11.86], [-7.33, 7.33, 12.83], [-7.86, 8.55, 13.74], [-6.8, 6.11, 13.74], [2.44, 4.89, 14.66], [-6.11, 9.24, 15.57], [-8.55, 5.41, 15.57], [0.0, 0.0, 16.48], [-5.41, 6.11, 17.39], [0.53, 3.66, 17.39], [0.0, 2.44, 18.3], [-8.6, 6.85, 19.29], [-6.09, 7.64, 19.35], [-7.39, 7.28, 20.26], [-7.74, 8.62, 21.09], [-7.22, 6.09, 21.36], [2.36, 4.97, 22.06], [-6.08, 9.67, 22.93], [-8.92, 4.71, 23.07], [-5.29, 13.54, 23.45], [0.11, 2.62, 23.59], [2.18, 8.05, 6.76], [2.69, 9.16, 7.65], [4.2, 9.41, 8.07], [1.79, 5.3, 8.51], [0.33, 5.08, 9.19], [-5.14, 11.33, 9.8], [0.55, 8.88, 10.36], [0.06, 7.49, 11.0], [1.2, 6.84, 11.93], [3.63, 7.82, 11.86], [2.44, 7.33, 12.83], [1.92, 8.55, 13.74], [2.97, 6.11, 13.74], [2.44, 9.77, 14.66], [3.66, 9.24, 15.57], [1.22, 5.41, 15.57], [-0.0, 4.89, 16.48], [-5.41, 10.99, 17.39], [0.53, 8.55, 17.39], [0.0, 7.33, 18.3], [1.27, 6.64, 19.02], [3.66, 7.78, 19.26], [2.31, 7.33, 20.01], [1.55, 8.65, 20.57], [2.6, 6.31, 21.21], [2.24, 9.68, 21.59], [3.35, 8.79, 22.34], [1.11, 5.12, 23.09], [-0.03, 4.17, 23.72], [0.25, 10.74, 25.12], [-2.71, 3.16, 6.76], [-2.2, 4.27, 7.65], [-0.68, 4.53, 8.07], [1.79, 10.19, 8.51], [0.33, 9.97, 9.19], [-0.26, 1.56, 9.8], [-4.33, 4.0, 10.36], [-4.83, 2.61, 11.0], [-3.69, 1.95, 11.93], [-1.26, 2.93, 11.86], [-2.44, 2.44, 12.83], [-2.97, 3.66, 13.74], [-1.92, 1.22, 13.74], [-2.44, 4.89, 14.66], [-1.22, 4.36, 15.57], [1.22, 10.3, 15.57], [-0.0, 9.77, 16.48], [-0.53, 1.22, 17.39], [-4.36, 3.66, 17.39], [-0.0, 12.21, 18.3], [-3.7, 1.99, 19.29], [-1.25, 3.01, 19.15], [-2.37, 2.39, 20.1], [-2.68, 3.42, 21.29], [-1.82, 1.05, 20.8], [-2.51, 4.82, 22.05], [-1.47, 4.77, 23.28], [1.21, 10.25, 22.65], [-0.01, 10.82, 23.56], [-5.08, 2.59, 23.03], [-5.47, 2.74, 47.0], [0.07, 10.61, 45.87], [1.25, 7.1, 45.87], [-2.38, 5.77, 45.93], [-1.18, 2.17, 45.93], [0.61, 2.78, 44.45], [-2.97, 1.59, 44.45], [-5.44, 2.75, 44.39], [-4.16, 5.16, 44.46], [-0.59, 6.36, 44.45], [-0.56, 0.31, 44.53], [-3.57, 3.38, 42.97], [0.0, 4.57, 42.97], [-1.15, 8.26, 43.04], [-4.86, 7.01, 43.05], [-5.45, 2.75, 41.61], [-0.57, 0.31, 41.61], [0.06, 10.65, 40.2], [1.25, 7.06, 40.2], [-2.38, 5.77, 40.2], [-1.19, 2.18, 40.2], [0.65, 2.75, 38.76], [-3.0, 1.53, 38.75], [-5.45, 2.75, 38.75], [-4.23, 5.19, 38.76], [-0.56, 6.42, 38.75], [-0.56, 0.31, 38.75], [-3.58, 3.38, 37.3], [0.01, 4.57, 37.3], [-1.14, 8.27, 37.3], [-4.87, 7.01, 37.3], [-5.45, 2.75, 35.9], [-0.57, 0.31, 35.9], [0.06, 10.65, 34.49], [1.25, 7.06, 34.49], [-2.38, 5.77, 34.49], [-1.19, 2.18, 34.49], [0.65, 2.75, 33.05], [-3.0, 1.53, 33.04], [-5.45, 2.75, 33.04], [-4.23, 5.19, 33.05], [-0.56, 6.42, 33.04], [-0.56, 0.31, 33.04], [-3.58, 3.38, 31.59], [0.01, 4.57, 31.59], [-1.14, 8.27, 31.59], [-4.87, 7.01, 31.59], [-0.46, 12.31, 30.14], [-0.63, 0.43, 30.17], [0.29, 10.66, 28.53], [1.25, 7.09, 28.88], [-2.58, 5.75, 28.84], [-1.43, 2.06, 28.58], [0.61, 2.71, 27.56], [1.79, 11.06, 26.37], [-5.37, 2.75, 27.16], [-4.43, 5.37, 27.32], [-0.65, 6.29, 27.65], [-0.45, 0.24, 27.33], [-3.75, 3.86, 25.59], [-0.17, 4.49, 26.09], [-0.81, 8.16, 26.2], [-4.86, 7.21, 25.92], [-0.28, 1.27, 24.83], [1.86, 5.18, 47.0], [-7.25, 8.17, 45.87], [-6.08, 4.65, 45.87], [-4.82, 13.1, 45.93], [-3.62, 9.5, 45.93], [-1.84, 10.1, 44.45], [-5.41, 8.91, 44.45], [1.88, 5.19, 44.39], [3.17, 7.61, 44.46], [-3.03, 13.69, 44.45], [-3.0, 7.63, 44.53], [-6.01, 10.7, 42.97], [-2.44, 11.89, 42.97], [-8.47, 5.81, 43.04], [2.47, 9.46, 43.05], [1.88, 5.19, 41.61], [-3.01, 7.64, 41.61], [-7.27, 8.21, 40.2], [-6.08, 4.62, 40.2], [-4.82, 13.1, 40.2], [-3.64, 9.5, 40.2], [-1.79, 10.08, 38.76], [-5.45, 8.86, 38.75], [1.88, 5.19, 38.75], [3.1, 7.64, 38.76], [-7.89, 3.97, 38.75], [-3.01, 7.63, 38.75], [-6.02, 10.71, 37.3], [-2.43, 11.9, 37.3], [-8.47, 5.82, 37.3], [2.45, 9.45, 37.3], [1.88, 5.19, 35.9], [-3.01, 7.64, 35.9], [-7.27, 8.21, 34.49], [-6.08, 4.62, 34.49], [-4.82, 13.1, 34.49], [-3.64, 9.5, 34.49], [-1.79, 10.08, 33.05], [-5.45, 8.86, 33.04], [1.88, 5.19, 33.04], [3.1, 7.64, 33.05], [-7.89, 3.97, 33.04], [-3.01, 7.63, 33.04], [-6.02, 10.71, 31.59], [-2.43, 11.9, 31.59], [-8.47, 5.82, 31.59], [2.45, 9.45, 31.59], [1.88, 5.23, 30.25], [-3.02, 7.67, 30.2], [-7.31, 8.21, 28.94], [-5.96, 4.47, 28.85], [-4.86, 13.11, 28.94], [-3.59, 9.55, 28.82], [-1.73, 10.11, 27.4], [-5.48, 8.85, 27.52], [1.79, 5.16, 27.46], [3.18, 7.55, 27.5], [-2.97, 13.61, 27.63], [-2.97, 7.69, 27.33], [-6.18, 10.62, 26.08], [-2.5, 11.95, 26.03], [-8.17, 5.84, 26.29], [3.08, 9.24, 25.37], [-2.41, 9.01, 24.95]], "relaxed_positions_A": [[-2.71, 8.05, 6.76], [-2.2, 9.16, 7.65], [-0.68, 9.41, 8.07], [-3.1, 5.3, 8.51], [-4.55, 5.08, 9.19], [-0.26, 6.45, 9.8], [-4.33, 8.88, 10.36], [-4.83, 7.49, 11.0], [-3.69, 6.84, 11.93], [-1.26, 7.82, 11.86], [-2.44, 7.33, 12.83], [-2.97, 8.55, 13.74], [-1.92, 6.11, 13.74], [-2.44, 9.77, 14.66], [-1.22, 9.24, 15.57], [-3.66, 5.41, 15.57], [-4.89, 4.89, 16.48], [-0.53, 6.11, 17.39], [-4.36, 8.55, 17.39], [-4.89, 7.33, 18.3], [-3.63, 6.93, 19.25], [-1.15, 7.81, 19.3], [-2.38, 7.29, 20.2], [-2.62, 8.42, 21.31], [-2.0, 5.95, 21.01], [-2.33, 9.94, 21.77], [-1.37, 10.02, 23.09], [-3.97, 5.12, 22.69], [-4.91, 4.11, 23.53], [-4.03, 9.53, 24.35], [-2.71, 12.93, 6.76], [-7.09, 4.27, 7.65], [-5.57, 4.53, 8.07], [-3.1, 10.19, 8.51], [-4.55, 9.97, 9.19], [-0.26, 11.33, 9.8], [-4.33, 13.77, 10.36], [-4.83, 12.38, 11.0], [-3.69, 11.72, 11.93], [-1.26, 12.7, 11.86], [-2.44, 12.21, 12.83], [-2.97, 13.44, 13.74], [-1.92, 10.99, 13.74], [-7.33, 4.89, 14.66], [-6.11, 4.36, 15.57], [-3.66, 10.3, 15.57], [-4.89, 9.77, 16.48], [-0.53, 10.99, 17.39], [-4.36, 13.44, 17.39], [-4.89, 12.21, 18.3], [-3.65, 11.79, 19.25], [-6.13, 3.1, 19.1], [-2.33, 12.21, 20.08], [-2.63, 13.25, 21.28], [-1.64, 10.84, 20.62], [-7.52, 4.77, 22.26], [-6.4, 4.73, 23.44], [-3.78, 10.62, 21.97], [-4.73, 10.41, 23.28], [-5.01, 11.97, 23.74], [-7.59, 8.05, 6.76], [-7.09, 9.16, 7.65], [-5.57, 9.41, 8.07], [-7.98, 5.3, 8.51], [-9.44, 5.08, 9.19], [-5.14, 6.45, 9.8], [0.55, 4.0, 10.36], [0.06, 2.61, 11.0], [-8.57, 6.84, 11.93], [-6.14, 7.82, 11.86], [-7.33, 7.33, 12.83], [-7.86, 8.55, 13.74], [-6.8, 6.11, 13.74], [2.44, 4.89, 14.66], [-6.11, 9.24, 15.57], [-8.55, 5.41, 15.57], [0.0, 0.0, 16.48], [-5.41, 6.11, 17.39], [0.53, 3.66, 17.39], [0.0, 2.44, 18.3], [-8.59, 6.81, 19.27], [-6.1, 7.63, 19.35], [-7.4, 7.27, 20.26], [-7.79, 8.62, 21.04], [-7.24, 6.08, 21.36], [2.33, 4.95, 22.04], [-6.09, 9.63, 22.86], [-8.92, 4.67, 23.09], [-5.29, 13.5, 23.47], [0.03, 2.6, 23.6], [2.18, 8.05, 6.76], [2.69, 9.16, 7.65], [4.2, 9.41, 8.07], [1.79, 5.3, 8.51], [0.33, 5.08, 9.19], [-5.14, 11.33, 9.8], [0.55, 8.88, 10.36], [0.06, 7.49, 11.0], [1.2, 6.84, 11.93], [3.63, 7.82, 11.86], [2.44, 7.33, 12.83], [1.92, 8.55, 13.74], [2.97, 6.11, 13.74], [2.44, 9.77, 14.66], [3.66, 9.24, 15.57], [1.22, 5.41, 15.57], [0.0, 4.89, 16.48], [-5.41, 10.99, 17.39], [0.53, 8.55, 17.39], [0.0, 7.33, 18.3], [1.27, 6.65, 19.02], [3.66, 7.78, 19.26], [2.31, 7.34, 20.02], [1.56, 8.67, 20.58], [2.57, 6.31, 21.22], [2.24, 9.67, 21.63], [3.36, 8.78, 22.36], [1.1, 5.08, 23.09], [-0.05, 4.16, 23.75], [0.2, 10.86, 25.11], [-2.71, 3.16, 6.76], [-2.2, 4.27, 7.65], [-0.68, 4.53, 8.07], [1.79, 10.19, 8.51], [0.33, 9.97, 9.19], [-0.26, 1.56, 9.8], [-4.33, 4.0, 10.36], [-4.83, 2.61, 11.0], [-3.69, 1.95, 11.93], [-1.26, 2.93, 11.86], [-2.44, 2.44, 12.83], [-2.97, 3.66, 13.74], [-1.92, 1.22, 13.74], [-2.44, 4.89, 14.66], [-1.22, 4.36, 15.57], [1.22, 10.3, 15.57], [0.0, 9.77, 16.48], [-0.53, 1.22, 17.39], [-4.36, 3.66, 17.39], [0.0, 12.21, 18.3], [-3.71, 2.0, 19.3], [-1.25, 3.0, 19.15], [-2.38, 2.4, 20.12], [-2.66, 3.45, 21.29], [-1.85, 1.06, 20.84], [-2.5, 4.85, 22.06], [-1.47, 4.8, 23.3], [1.21, 10.2, 22.71], [-0.02, 10.86, 23.54], [-5.01, 2.62, 22.95], [-5.38, 2.7, 47.04], [0.16, 10.57, 45.92], [1.34, 7.05, 45.91], [-2.29, 5.73, 45.98], [-1.09, 2.12, 45.97], [0.7, 2.73, 44.5], [-2.88, 1.54, 44.49], [-5.35, 2.7, 44.43], [-4.07, 5.12, 44.5], [-0.5, 6.32, 44.49], [-0.47, 0.26, 44.57], [-3.48, 3.33, 43.01], [0.09, 4.52, 43.02], [-1.06, 8.21, 43.09], [-4.77, 6.97, 43.09], [-5.36, 2.71, 41.65], [-0.48, 0.27, 41.65], [0.15, 10.61, 40.25], [1.34, 7.02, 40.25], [-2.29, 5.72, 40.25], [-1.11, 2.13, 40.25], [0.74, 2.71, 38.8], [-2.92, 1.49, 38.79], [-5.36, 2.71, 38.8], [-4.14, 5.15, 38.8], [-0.47, 6.37, 38.79], [-0.47, 0.26, 38.8], [-3.49, 3.34, 37.35], [0.1, 4.52, 37.35], [-1.05, 8.22, 37.35], [-4.79, 6.97, 37.35], [-5.36, 2.71, 35.94], [-0.48, 0.27, 35.94], [0.15, 10.61, 34.53], [1.34, 7.02, 34.53], [-2.29, 5.72, 34.53], [-1.11, 2.13, 34.53], [0.74, 2.71, 33.09], [-2.92, 1.49, 33.08], [-5.36, 2.71, 33.08], [-4.14, 5.15, 33.09], [-0.47, 6.37, 33.08], [-0.47, 0.26, 33.08], [-3.49, 3.34, 31.63], [0.1, 4.52, 31.63], [-1.05, 8.22, 31.63], [-4.79, 6.97, 31.63], [-0.36, 12.34, 30.13], [-0.52, 0.37, 30.24], [0.42, 10.7, 28.42], [1.3, 7.08, 28.9], [-2.47, 5.7, 28.85], [-1.25, 2.15, 28.81], [0.73, 2.69, 27.62], [1.83, 10.99, 26.23], [-5.38, 2.73, 27.05], [-4.33, 5.3, 27.37], [-0.57, 6.28, 27.62], [-0.54, 0.3, 27.42], [-3.69, 3.88, 25.55], [-0.1, 4.45, 26.13], [-0.77, 8.11, 26.15], [-4.87, 7.16, 26.02], [-0.49, 1.35, 24.89], [1.95, 5.14, 47.04], [-7.16, 8.13, 45.92], [-5.99, 4.61, 45.91], [-4.73, 13.06, 45.98], [-3.54, 9.45, 45.97], [-1.75, 10.06, 44.5], [-5.32, 8.87, 44.49], [1.97, 5.15, 44.43], [3.25, 7.56, 44.5], [-2.94, 13.65, 44.49], [-2.91, 7.59, 44.57], [-5.92, 10.66, 43.01], [-2.35, 11.85, 43.02], [-8.39, 5.77, 43.09], [2.55, 9.41, 43.09], [1.97, 5.15, 41.65], [-2.92, 7.59, 41.65], [-7.18, 8.17, 40.25], [-5.99, 4.58, 40.25], [-4.73, 13.05, 40.25], [-3.55, 9.46, 40.25], [-1.7, 10.04, 38.8], [-5.36, 8.82, 38.79], [1.97, 5.15, 38.8], [3.19, 7.59, 38.8], [-7.8, 3.93, 38.79], [-2.92, 7.59, 38.8], [-5.94, 10.66, 37.35], [-2.34, 11.85, 37.35], [-8.38, 5.78, 37.35], [2.54, 9.41, 37.35], [1.97, 5.15, 35.94], [-2.92, 7.59, 35.94], [-7.18, 8.17, 34.53], [-5.99, 4.58, 34.53], [-4.73, 13.05, 34.53], [-3.55, 9.46, 34.53], [-1.7, 10.04, 33.09], [-5.36, 8.82, 33.08], [1.97, 5.15, 33.08], [3.19, 7.59, 33.09], [-7.8, 3.93, 33.08], [-2.92, 7.59, 33.08], [-5.94, 10.66, 31.63], [-2.34, 11.85, 31.63], [-8.38, 5.78, 31.63], [2.54, 9.41, 31.63], [1.95, 5.23, 30.28], [-2.93, 7.6, 30.23], [-7.21, 8.19, 29.0], [-5.97, 4.42, 28.8], [-4.85, 13.09, 28.93], [-3.48, 9.51, 28.9], [-1.65, 10.06, 27.4], [-5.39, 8.86, 27.61], [1.86, 5.13, 27.51], [3.18, 7.56, 27.45], [-3.0, 13.6, 27.57], [-2.93, 7.65, 27.37], [-6.09, 10.58, 26.13], [-2.57, 11.88, 26.03], [-8.28, 5.81, 26.25], [3.07, 9.13, 25.41], [-2.45, 9.07, 25.09]], "largest_force_eV_per_A": 0.04}, "notes_on_the_results": {"warnings": ["Alone, the slab of SiO₂ has states deep in its gap, as a face that isn't fully reconstructed does. Its bare levels, the dipole and the work may therefore be far from a real surface's, and so may the line-up where the crystals hardly bond.", "Cu₃TaSe₄'s bare levels, and so the dipole, are those of its partly filled plane, and may be far from a real surface's. So may the line-up, where the crystals hardly bond.", "The joined cell has rearranged, moving an atom of O in SiO₂ by 2.4 Å and an atom of Cu in Cu₃TaSe₄ by 1.6 Å, and another search could end elsewhere.", "Alone, the slab of SiO₂ has rearranged, moving an atom of O by 2.8 Å. Its bare levels are that slab's, and the work is measured against it.", "Alone, the slab of Cu₃TaSe₄ has rearranged, moving an atom of Cu by 3.9 Å. Its bare levels are that slab's, and the work is measured against it.", "The joined cell is the search's own, and wasn't started again from the lower bare film, so it may not be the lowest. A lower one would have a higher work, and could have another line-up and dipole.", "The comparison with measurements had each search's own bare slabs and joined cell, so it doesn't test a work that is found this way."], "why_null": "Values of bare_ionisation_energy_eV, bare_electron_affinity_eV, work_of_separation_J_per_m2 and interface_dipole_eV that aren't known to be sound are left out."}, "run_times": ["structure search with the learned potential PET-MAD and D3 (278 atoms): 903 s on 16 vCPUs (AMD EPYC).", "r²SCAN+rVV10 potentials and edges of a bulk crystal in our DFT code, 2 runs (6 to 8 atoms): 5 to 6 s each on 16 vCPUs (AMD EPYC).", "HSE06 band edges of a bulk crystal in our DFT code, 2 runs (6 to 8 atoms): 8 to 12 s each on 16 vCPUs (AMD EPYC).", "r²SCAN+rVV10 relaxation of a slab in our DFT code, 3 runs (128 to 278 atoms): 394 to 3,036 s each on 16 vCPUs (Intel Xeon).", "r²SCAN+rVV10 single point of a slab in our DFT code, 3 runs (128 to 278 atoms): 81 to 799 s each on 16 vCPUs (Intel Xeon).", "r²SCAN+rVV10 relaxation of the film that starts from the table's slab in our DFT code (128 atoms): 464 s on 16 vCPUs (Intel Xeon).", "r²SCAN+rVV10 single point of the film that starts from the table's slab in our DFT code (128 atoms): 94 s on 16 vCPUs (Intel Xeon).", "HSE06 band edges of SiO₂, at listed points and over the zone, in our DFT code (6 atoms): 9 s on 16 vCPUs (AMD EPYC).", "HSE06 band edges of Cu₃TaSe₄, at listed points and over the zone, in our DFT code (8 atoms): 18 s on 16 vCPUs (AMD EPYC)."]}